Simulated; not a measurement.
{"formula": "CuBeCr4Se8", "space_group": "F-43m", "property": "magnetic ground state among collinear orders", "method": {"name": "r²SCAN", "program": "dft", "known_error": "On metals of V to Ni other than oxides and halides in our tests, it told rightly whether a magnet has a net moment or is an antiferromagnet in 82 of 96, made strong magnets' net moments 14% too large on average, and gave moments to 13 of 22 that have no magnetic order. Its competing phases and elements may have used any of our builds. Put on one zero, their energies agreed within 0.13 meV per atom in nine of ten, but about one magnetic run in fifty ended in another state."}, "notes": ["The moments are spins alone, and a site's is that within a sphere whose radius is about 0.4 of its atom's shortest bond.", "A label such as Se1 counts that element's sites, in the structure's order.", "The polarisation is averaged over about 0.1 eV.", "Moments that are too large can reverse the polarisation's sign, as they do in iron.", "In our tests r²SCAN made most magnetic metals' net moments too large, a few by over half. A weak moment can be several times too large, and even a large one may not be real.", "Without a U, r²SCAN can turn an insulating sulfide or selenide with moments into a metal, as r²SCAN did GaV₄S₈ in our tests, though most such metals had no gap in HSE06 either."], "caution": "Some of these results are doubtful; see the notes after them.", "structure": {"cell": {"a": 10.316}, "sites": [["Cu", "4a", 0, 0, 0], ["Be", "4c", 0.25, 0.25, 0.25], ["Cr", "16e", 0.6256, 0.6256, 0.6256], ["Se", "16e", 0.3783, 0.3783, 0.3783], ["Se", "16e", 0.8679, 0.8679, 0.8679]], "relaxed_in": "r²SCAN", "starting_structure": "a guess, made by putting other elements into another crystal's structure, and relaxing or resizing it with learned potentials"}, "values": {"magnetic_order": "ferromagnetic", "kind_of_order_is_decided_in_this_method": true, "net_moment_μB_per_formula_unit": 11.16, "magnetisation_T": 0.47, "site_moments_μB": {"Cu": -0.15, "Cr": 2.87, "Se1": -0.1, "Se2": -0.14}, "spin_polarisation_at_fermi_level_percent": 74, "list_of_orders": [{"order": "parallel spins", "energy_meV_per_magnetic_atom": 0}, {"order": "spins opposed in none of the Cr–Cr pairs at 3.63 Å, half at 3.67 Å and half at 6.32 Å", "energy_meV_per_magnetic_atom": 9.5}, {"order": "spins opposed in none of the Cr–Cr pairs at 3.63 Å, 2/3 at 3.67 Å and 2/3 at 6.32 Å", "energy_meV_per_magnetic_atom": 10.9}, {"order": "spins opposed in 2/3 of the Cr–Cr pairs at 3.63 Å, none at 3.67 Å and 2/3 at 6.32 Å", "energy_meV_per_magnetic_atom": 33}]}, "ground_state": {"method": "r²SCAN", "program": "dft", "energy_above_hull_meV_per_atom": 9}, "notes_on_the_results": {"notes": ["By their coarse meshes of k-points, the list's energies can be several meV off.", "This is the lowest state found from seven collinear starts. The list's distances and energies, per Cr, are from rougher runs with fewer k-points, on the structure relaxed from parallel spins. With the two compared states relaxed and with the full k-points, the best other state lies 5.2 meV per Cr higher. The list leaves out further states, from +40 up.", "The ground state's Fermi level lies about 0.3 eV below a gap of about 0.7 eV, with 1 hole between them for every 14 atoms. It isn't a half-metal: the minority spin has a gap of 0.83 eV, but the Fermi level lies 0.18 eV below it."]}}